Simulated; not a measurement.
{"formula": "Cs4PdGe2O7", "space_group": "P-1", "property": "Bader charges", "method": {"name": "r²SCAN, with Bader's analysis of the density", "program": "our DFT code", "known_error": "In our tests on over 100 crystals, our DFT code's and VASP's mean charges of an element differed by 0.01 e in the median, and by about 0.3 e at most, in perchlorates, where our DFT code's match a calculation with all the electrons."}, "notes": ["Sites are numbered by element in the order of the structure's list, and are given only where an element's atoms differ by 0.05 e or more.", "A Bader charge is not an oxidation state: in a salt it's usually smaller, and in an alloy it also counts how the atoms share the space.", "Our own script averages the atoms' charges, and gives any maximum of the density on a bond between two like atoms of a non-metal or metalloid to those atoms.", "The remaining notes are on the crystal's structure and ground state.", "In our tests on compounds of Rh, Ir, Pd, Pt or Au with oxygen or a halogen, the gap in r²SCAN was typically 30 to 50% narrower than HSE06's, which may itself be too wide."], "values": {"mean_charges_e": {"Cs": 0.86, "Pd": 0.75, "Ge": 2.38, "O": -1.28}, "charges_of_unlike_sites_e": {"O1": -1.39, "O2": -1.21, "O3": -1.35, "O4": -1.23}, "mean_basin_volumes_Å3": {"Cs": 36.3, "Pd": 22.1, "Ge": 8.3, "O": 17.5}}, "structure": {"cell": {"a": 6.592, "b": 7.653, "c": 7.7, "alpha": 115.17, "beta": 108.62, "gamma": 98.67}, "sites": [["Cs", "2i", 0.1759, 0.7765, 0.4037], ["Cs", "2i", 0.4514, 0.729, 0.959], ["Pd", "1a", 0, 0, 0], ["Ge", "2i", 0.2812, 0.2766, 0.4217], ["O", "1h", 0.5, 0.5, 0.5], ["O", "2i", 0.0156, 0.2615, 0.2499], ["O", "2i", 0.299, 0.2663, 0.6439], ["O", "2i", 0.3126, 0.0623, 0.2271]], "relaxed_in": "r²SCAN", "starting_structure": "a guess, made by putting other elements into another crystal's structure, and relaxing or resizing it with learned potentials"}, "ground_state": {"method": "r²SCAN", "program": "our DFT code", "energy_above_hull_meV_per_atom": 0, "magnetic_order": "none"}, "notes_on_the_results": {"notes": ["The basins leave out 2% of the cell, where the density is under 0.001 electrons per bohr³."]}, "run_times": {"this_property": ["Our DFT code, r²SCAN single point with Bader charges (14 atoms, 150 k-points): 8 s on 16 vCPUs (AMD EPYC)."]}}